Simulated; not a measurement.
{"material": "R-3m Sb(0001) on I-43d Sc₄C₃(110)", "family": "metals on semiconductors and insulators", "design": {"substrate": "Sc4C3", "film": "Sb", "fit": 1}, "method": "One abrupt interface between two stoichiometric slabs in vacuum, at 0 K, with the film strained to the substrate. Indices are on the axes of each space group's standard setting. Each crystal was relaxed beforehand in r²SCAN+rVV10 in VASP. The learned potential PET-MAD ranked its faces and endings, and with D3 chose the arrangement, and but for magnetic metals and some other magnets set the film's thinning and inner displacements and each slab's far face, which DFT holds as they are. r²SCAN+rVV10 in our DFT code (PAW, 480 eV, dipole correction) relaxed up to 6 Å on each side of the interface, and the same atoms of each slab alone, for up to three pairs of endings. The values are those of the pair with the highest work of separation less the cost of its two cuts, which is the potential's less what the bare slabs gain in DFT. That pair's bare substrate is then looked up in a table, made once beforehand, of the slabs that this library's calculations relaxed for the same cut of that face. The lowest in the same cell and on the same k-mesh is taken, unless one on another mesh, or in a smaller cell that tiles this one, is clearly lower. Any with more paired anions is passed over. The table's slab is run as it stands, in this cell and on this k-mesh, and here it's 0.27 J/m² lower than the search's own. So the work of separation, the substrate's bare levels and the dipole are that slab's. The bare film is the search's own, and may not be its lowest. The field that carries the joined cell's band edges to the interface is still fitted with the search's own slab. Band edges are those of the unstrained bulk crystals in HSE06, plus any spin–orbit shift, lined up by the atoms' potentials in each slab's middle, and followed to the interface along any field there.", "check_against_measurements": {"summary": "The barriers were compared with published measurements on 249 pairs, whatever face was measured and with a pair's two barriers related by its measured gap, and were 0.45 eV off for electrons and 0.53 for holes (root mean square), with the largest misses on wide gaps. Their differences between two substrates under one metal beat predicting none, though for electrons only narrowly without the gaps of over 5 eV, but those between two metals on one substrate didn't: they were 0.44 eV off against 0.38, though 70% of those measured at 0.2 eV or more had the right sign. The works were compared with those of 62 pairs, mostly from liquid drops on ceramics or glass and then raised by 28% (the median by which the solid metals' calculated surface energies exceed their liquids' measured surface tensions), and were 0.76 J/m² too high on average, most of all on nitrides, SiC and diamond, and their differences were worse than predicting none (1.04 against 0.54 J/m²). The dipole is unchecked. Where two metals' barriers were calculated to differ by 0.65 eV or more, the measured difference was typically a third of that, so a ranking of metals is the calculation's, and may not hold in real contacts. The 25 electron barriers that were calculated at 0.6 eV or less, with 1.5 eV or more for holes, were 0.5 eV too low on average. About a fifth of the library was added after this comparison: most of its magnets, ordered alloys and semimetals, every crystal of over 24 atoms, and those with Pr, Nd or a noble gas. Eleven electron barriers with those metals, seven of them Cr's, were then 0.77 eV off, or 0.43 without Cr on BN, which was 2.2 eV too low. Three more were stopped unfinished.", "properties": {"electron barrier": {"bar": "missed, with an error in a change of substrate of 0.63 eV, against a bar of 0.40 and 1.31 for predicting no change", "least_change_taken_as_resolved": "0.65 eV"}, "hole barrier": {"bar": "missed, with an error in a change of substrate of 0.80 eV, against a bar of 0.40 and 1.71 for predicting no change", "least_change_taken_as_resolved": "0.8 eV"}}, "failed": {"a barrier's change between two metals on one substrate": "an error of 0.44 eV, against a bar of 0.40 and 0.38 for predicting no change", "work of separation": "an error in a change of 1.04 J/m², against a bar of 0.45 and 0.54 for predicting no change"}}, "known_limit": "Against measurements of liquid metals on crystals with a gap, this method's works of separation did worse than predicting no change. They are those of ideal, clean faces, and can be many times the measured ones, above all on diamond, SiC and nitrides.", "warnings": ["Nothing tests how far the two crystals would react in time, or whether this interface could be grown. Other faces, endings or oxygen contents can give very different values."], "caution": "Some of these results are doubtful; see the notes after them.", "substrate": {"formula": "Sc4C3", "space_group": "I-43d", "lattice_lengths_A": [7.194, 7.194, 7.194], "face": "(110)", "cells_in_the_ending": 1, "outer_planes_before_relaxing": "Sc, ScC at 0.6 Å, C at 1.3 Å, ScC at 2.0 Å (the cut goes through a plane of Sc₂, and leaves it partly filled, with Sc)", "on_the_relaxed_bare_face": "each element's outermost atom lies at a depth of 0.0 Å for Sc and 1.3 Å for C", "hse06_gap_eV": 0.97, "r2scan_rvv10_gap_without_spin_orbit_coupling_eV": 0.53, "spin_orbit_coupling_included": false, "bare_ionisation_energy_eV": 3.21, "bare_electron_affinity_eV": 2.24}, "film": {"formula": "Sb", "space_group": "R-3m", "lattice_lengths_A": [4.33, 4.33, 11.337], "face": "(0001)", "cells_in_the_ending": 1, "outer_planes_before_relaxing": "Sb, Sb at 1.5 Å", "note": "The lattice lengths are the unstrained crystal's, and the bare levels the strained film's.", "bare_work_function_eV": 4.18}, "fit": "7 cells of Sb(0001) on 3 of Sc₄C₃(110), with [10-10] along [001], in 109.8 Å² and 245 atoms; the film is strained by +0.7% and −4.1% in the plane and +2.4% along its normal", "values": {"electron_barrier_eV": 1.08, "hole_barrier_eV": -0.11, "work_of_separation_J_per_m2": 1.34, "shortest_distance_across_A": 2.15, "interface_dipole_eV": 0.85}, "standard_errors": {"electron_barrier_eV": 0.21, "hole_barrier_eV": 0.21, "work_of_separation_J_per_m2": 0.09, "shortest_distance_across_A": 0.03, "interface_dipole_eV": 0.45}, "definitions": {"electron_barrier_eV": "The substrate's conduction edge less the Fermi level.", "hole_barrier_eV": "The Fermi level less the substrate's valence edge.", "work_of_separation_J_per_m2": "The energy to part the interface into two relaxed slabs, with the film still strained.", "shortest_distance_across_A": "The shortest distance between an atom of the substrate and one of the film.", "interface_dipole_eV": "How far joining raises the film's levels against the substrate's, from where a common vacuum level puts them.", "standard_errors": "Rough allowances for tied endings or joined cells, a field in a slab, charge in r²SCAN's bands or a semimetal's gap on the k-mesh. They aren't statistical, and leave out the method's own error."}, "search": ["the learned potential PET-MAD, with D3's dispersion, relaxed 32 placings of 2 pairs of endings, and has a work of separation of 1.71 J/m² for this one, against its own bare slabs", "Sc₄C₃ ends, before relaxing and in one cell of its face, in Sc, ScC at 0.6 Å, C at 1.3 Å, ScC at 2.0 Å (the cut goes through a plane of Sc₂, and leaves it partly filled, with Sc)", "Sb ends, before relaxing and in one cell of its face, in Sb, Sb at 1.5 Å"], "other_endings": ["with Sc₄C₃ ending in Sc, Sc at 0.5 Å, C at 1.1 Å, C at 1.8 Å (the cut goes through a plane of Sc₂, and leaves it partly filled, with Sc), the search's own cells rank 0.02 J/m² behind in the same DFT, and that pair was taken no further", "another pair of endings ties with the first, in this ranking or in the potential's alone, so its values could have come first"], "bonding": "shortest distance across 2.15 Å (Sb–C, the film's atom first); contacts within 1.17 times their covalent radii and 0.7 Å of both atoms' shortest: Sb–C 4.6 per nm² at 2.15–2.30 Å, Sb–Sc 12.8 per nm² at 3.03–3.49 Å", "structure": {"cell_A": [[4.153, 5.874, 0.0], [-14.537, 5.874, 0.0], [0.0, 0.0, 51.2]], "symbols": "Sc Sc C C C Sc Sc Sc Sc C C C Sc Sc Sc Sc C C C Sc Sc Sc Sc C C C Sc Sc Sc Sc C C C Sc Sc Sc Sc C C C Sc Sc Sc Sc C C C Sc Sc Sc Sc C C C Sc Sc Sc Sc C C C Sc Sc Sc Sc C C C Sc Sc Sc Sc C C C Sc Sc Sc Sc C C C Sc Sc Sc Sc C C C Sc Sc Sc Sc C C C Sc Sc Sc Sc C C C Sc Sc Sc Sc C C C Sc Sc Sc Sc C C C Sc Sc Sc Sc C C C Sc Sc Sc Sc C C C Sc Sc Sc Sc C C C Sc Sc Sc Sc C C C Sc Sc Sc Sc C C C Sc Sc Sc Sc C C C Sc Sc Sc Sc C C C Sc Sc Sc Sc C C C Sc Sc Sc Sc C C C Sc Sc Sc Sc C C C Sc Sc Sb Sb Sb Sb Sb Sb Sb Sb Sb Sb Sb Sb Sb Sb Sb Sb Sb Sb Sb Sb Sb Sb Sb Sb Sb Sb Sb Sb Sb Sb Sb Sb Sb Sb Sb Sb Sb Sb Sb Sb Sb Sb Sb Sb Sb Sb Sb Sb Sb Sb Sb Sb Sb Sb Sb Sb", "substrate_atoms": 189, "positions_from_the_learned_potential_A": [[-4.92, 8.91, 6.82], [-11.81, 5.03, 7.18], [-9.12, 9.32, 7.3], [-5.89, 7.15, 7.96], [-9.91, 4.55, 8.35], [-8.1, 6.02, 8.6], [-3.68, 8.94, 9.28], [-6.89, 8.72, 9.18], [-4.97, 6.18, 9.74], [-8.91, 10.76, 10.07], [-8.87, 7.24, 10.38], [-5.71, 8.43, 11.12], [-9.12, 4.7, 11.29], [-8.07, 9.71, 11.8], [-7.08, 6.74, 11.73], [-3.94, 7.64, 12.27], [-10.9, 5.51, 12.4], [-9.86, 10.28, 13.03], [-7.79, 7.71, 13.67], [-6.02, 9.11, 13.79], [-5.82, 5.87, 14.3], [-2.7, 5.87, 14.3], [-9.14, 9.11, 14.82], [-4.67, 7.71, 14.94], [-6.75, 10.28, 15.58], [-9.86, 11.38, 16.21], [-7.06, 7.64, 16.34], [-3.94, 6.75, 16.85], [-9.14, 3.82, 16.85], [-8.1, 10.57, 17.36], [-8.83, 8.44, 17.48], [-5.71, 7.34, 18.12], [-9.86, 4.77, 18.76], [-8.1, 6.17, 18.88], [-3.74, 8.81, 19.39], [-6.86, 8.81, 19.39], [-4.98, 6.17, 19.9], [-8.83, 10.65, 20.03], [-8.83, 7.34, 20.66], [-5.71, 8.44, 21.3], [-9.14, 4.7, 21.42], [-8.1, 9.69, 21.94], [-7.06, 6.75, 21.94], [-3.94, 7.64, 22.45], [-10.9, 5.51, 22.57], [-9.86, 10.28, 23.21], [-7.79, 7.71, 23.84], [-6.02, 9.09, 23.99], [-5.81, 5.85, 24.53], [-2.69, 5.9, 24.45], [-9.12, 9.13, 24.96], [-4.69, 7.7, 25.18], [-6.85, 10.16, 25.78], [-9.7, 11.35, 26.18], [-7.08, 7.62, 26.53], [-3.95, 6.72, 27.2], [-9.1, 3.89, 26.93], [-8.09, 10.53, 27.66], [-9.07, 8.48, 27.94], [-5.9, 7.1, 28.32], [-9.81, 4.85, 28.72], [-7.98, 6.96, 29.28], [-4.91, 8.65, 29.57], [-11.15, 8.91, 6.82], [0.65, 5.03, 7.18], [-0.82, 3.44, 7.3], [-12.12, 7.15, 7.96], [2.55, 4.55, 8.35], [-14.33, 6.02, 8.6], [-9.91, 8.94, 9.28], [1.41, 2.84, 9.18], [-11.2, 6.18, 9.74], [-0.6, 4.89, 10.07], [-0.56, 1.37, 10.38], [-11.94, 8.43, 11.12], [-11.2, 10.58, 11.29], [0.24, 3.84, 11.8], [-13.31, 6.74, 11.73], [-10.18, 7.64, 12.27], [1.56, 5.51, 12.4], [-1.56, 4.41, 13.03], [0.52, 1.84, 13.67], [2.29, 3.23, 13.79], [-12.05, 5.87, 14.3], [-8.93, 5.87, 14.3], [-0.83, 3.23, 14.82], [-10.9, 7.71, 14.94], [1.56, 4.41, 15.58], [-1.56, 5.51, 16.21], [1.25, 1.76, 16.34], [-10.18, 6.75, 16.85], [-11.21, 9.69, 16.85], [0.21, 4.7, 17.36], [-0.52, 2.57, 17.48], [-11.94, 7.34, 18.12], [2.6, 4.77, 18.76], [0.21, 0.29, 18.88], [-9.97, 8.81, 19.39], [1.45, 2.94, 19.39], [-11.21, 6.17, 19.9], [-0.52, 4.77, 20.03], [-0.52, 1.47, 20.66], [-11.94, 8.44, 21.3], [3.32, 4.7, 21.42], [0.21, 3.82, 21.94], [-13.29, 6.75, 21.94], [-10.18, 7.64, 22.45], [1.56, 5.51, 22.57], [-1.56, 4.41, 23.21], [0.52, 1.84, 23.84], [-12.26, 9.09, 23.99], [-12.05, 5.86, 24.53], [-8.93, 5.9, 24.44], [-0.81, 3.25, 24.97], [-10.91, 7.71, 25.19], [1.49, 4.32, 25.78], [-1.4, 5.45, 26.15], [-13.28, 7.62, 26.57], [-10.21, 6.75, 27.13], [-11.12, 9.83, 26.89], [0.14, 4.66, 27.61], [-0.64, 2.55, 27.75], [-12.13, 7.08, 28.43], [2.84, 5.03, 28.67], [0.27, 1.14, 29.27], [-10.81, 8.97, 29.56], [-2.84, 3.03, 6.82], [-5.58, 5.03, 7.18], [-7.05, 3.44, 7.3], [0.34, 7.15, 7.96], [-3.68, 4.55, 8.35], [-1.87, 6.02, 8.6], [-1.6, 3.06, 9.28], [-4.82, 2.84, 9.18], [1.26, 6.18, 9.74], [-6.83, 4.89, 10.07], [-2.64, 7.24, 10.38], [-3.64, 2.56, 11.12], [-2.89, 4.7, 11.29], [-5.99, 3.84, 11.8], [-0.85, 6.74, 11.73], [-1.87, 1.76, 12.27], [-4.67, 5.51, 12.4], [-7.79, 4.41, 13.03], [-1.56, 7.71, 13.67], [-3.94, 3.23, 13.79], [0.41, 5.87, 14.3], [3.53, 5.87, 14.3], [-7.06, 3.23, 14.82], [-2.6, 1.84, 14.94], [-4.67, 4.41, 15.58], [-7.79, 5.51, 16.21], [-0.83, 7.64, 16.34], [-1.87, 0.88, 16.85], [-2.91, 3.82, 16.85], [-6.02, 4.7, 17.36], [-2.6, 8.44, 17.48], [0.52, 7.34, 18.12], [-3.63, 4.77, 18.76], [-1.87, 6.17, 18.88], [-1.66, 2.94, 19.39], [-4.78, 2.94, 19.39], [1.25, 6.17, 19.9], [-6.75, 4.77, 20.03], [-2.6, 7.34, 20.66], [-3.63, 2.57, 21.3], [-2.91, 4.7, 21.42], [-6.02, 3.82, 21.94], [-0.83, 6.75, 21.94], [-1.87, 1.76, 22.45], [-4.67, 5.51, 22.57], [-7.79, 4.41, 23.21], [-1.56, 7.71, 23.84], [-3.95, 3.23, 24.01], [0.41, 5.86, 24.51], [3.55, 5.91, 24.44], [-7.07, 3.24, 24.99], [-2.61, 1.84, 25.13], [-4.74, 4.33, 25.86], [-7.72, 5.48, 26.23], [-0.86, 7.64, 26.52], [-1.9, 0.88, 27.08], [-2.8, 3.92, 26.95], [-6.14, 4.71, 27.65], [-2.77, 8.46, 27.82], [0.4, 7.24, 28.3], [-2.85, 5.1, 28.8], [-1.63, 7.21, 29.35], [-2.44, 3.1, 29.67], [-1.16, 5.44, 44.38], [-3.61, 5.75, 42.85], [-2.47, 3.58, 40.47], [-4.92, 3.9, 38.94], [-3.55, 5.83, 36.63], [-2.42, 3.63, 35.08], [-1.57, 5.89, 32.45], [-3.91, 5.73, 30.59], [-4.72, 7.96, 44.38], [-7.17, 8.27, 42.85], [-6.03, 6.1, 40.47], [-8.48, 6.41, 38.94], [-7.11, 8.35, 36.63], [-6.06, 6.16, 35.06], [-4.55, 8.28, 32.85], [-7.18, 8.67, 31.61], [-5.01, 3.76, 44.38], [-7.46, 4.07, 42.85], [-2.18, 7.78, 40.47], [-4.63, 8.09, 38.94], [-7.41, 4.16, 36.63], [-2.15, 7.81, 35.1], [-4.59, 2.79, 31.9], [-7.06, 4.24, 31.3], [-8.28, 10.48, 44.38], [-10.73, 10.79, 42.85], [-9.59, 8.62, 40.47], [-12.04, 8.93, 38.94], [-10.67, 10.87, 36.63], [-9.59, 8.64, 35.05], [-11.73, 5.48, 32.83], [-10.15, 11.04, 31.71], [-8.57, 6.28, 44.38], [-11.02, 6.59, 42.85], [-9.89, 4.42, 40.47], [-8.19, 10.61, 38.94], [-10.97, 6.67, 36.63], [-9.81, 4.39, 35.08], [-8.34, 6.41, 32.83], [-10.86, 6.14, 30.05], [-1.45, 1.25, 44.38], [0.25, 7.43, 42.85], [1.38, 5.26, 40.47], [-1.07, 5.57, 38.94], [-3.85, 1.64, 36.63], [1.42, 5.29, 35.07], [-1.41, 1.5, 32.72], [1.43, 6.06, 29.92], [-12.14, 8.8, 44.38], [-0.05, 3.24, 42.85], [-13.45, 6.94, 40.47], [-1.36, 1.38, 38.94], [0.01, 3.32, 36.63], [-13.47, 7.0, 35.08], [-11.87, 8.83, 32.56], [0.04, 3.61, 31.39]], "relaxed_positions_A": [[-4.92, 8.91, 6.82], [-11.81, 5.03, 7.18], [-9.12, 9.32, 7.3], [-5.89, 7.15, 7.96], [-9.91, 4.55, 8.35], [-8.1, 6.02, 8.6], [-3.68, 8.94, 9.28], [-6.89, 8.72, 9.18], [-4.97, 6.18, 9.74], [-8.91, 10.76, 10.07], [-8.87, 7.24, 10.38], [-5.71, 8.43, 11.12], [-9.12, 4.7, 11.29], [-8.07, 9.71, 11.8], [-7.08, 6.74, 11.73], [-3.94, 7.64, 12.27], [-10.9, 5.51, 12.4], [-9.86, 10.28, 13.03], [-7.79, 7.71, 13.67], [-6.02, 9.11, 13.79], [-5.82, 5.87, 14.3], [-2.7, 5.87, 14.3], [-9.14, 9.11, 14.82], [-4.67, 7.71, 14.94], [-6.75, 10.28, 15.58], [-9.86, 11.38, 16.21], [-7.06, 7.64, 16.34], [-3.94, 6.75, 16.85], [-9.14, 3.82, 16.85], [-8.1, 10.57, 17.36], [-8.83, 8.44, 17.48], [-5.71, 7.34, 18.12], [-9.86, 4.77, 18.76], [-8.1, 6.17, 18.88], [-3.74, 8.81, 19.39], [-6.86, 8.81, 19.39], [-4.98, 6.17, 19.9], [-8.83, 10.65, 20.03], [-8.83, 7.34, 20.66], [-5.71, 8.44, 21.3], [-9.14, 4.7, 21.42], [-8.1, 9.69, 21.94], [-7.06, 6.75, 21.94], [-3.94, 7.64, 22.45], [-10.9, 5.51, 22.57], [-9.86, 10.28, 23.21], [-7.79, 7.71, 23.84], [-6.02, 9.08, 24.0], [-5.8, 5.86, 24.54], [-2.69, 5.91, 24.46], [-9.12, 9.14, 24.95], [-4.69, 7.7, 25.2], [-6.86, 10.12, 25.81], [-9.69, 11.34, 26.18], [-7.06, 7.64, 26.55], [-3.94, 6.72, 27.23], [-9.08, 3.91, 26.95], [-8.1, 10.52, 27.65], [-9.11, 8.48, 28.02], [-5.91, 7.13, 28.36], [-9.75, 4.93, 28.74], [-8.03, 6.92, 29.3], [-4.91, 8.66, 29.6], [-11.15, 8.91, 6.82], [0.65, 5.03, 7.18], [-0.82, 3.44, 7.3], [-12.12, 7.15, 7.96], [2.55, 4.55, 8.35], [-14.33, 6.02, 8.6], [-9.91, 8.94, 9.28], [1.41, 2.84, 9.18], [-11.2, 6.18, 9.74], [-0.6, 4.89, 10.07], [-0.56, 1.37, 10.38], [-11.94, 8.43, 11.12], [-11.2, 10.58, 11.29], [0.24, 3.84, 11.8], [-13.31, 6.74, 11.73], [-10.18, 7.64, 12.27], [1.56, 5.51, 12.4], [-1.56, 4.41, 13.03], [0.52, 1.84, 13.67], [2.29, 3.23, 13.79], [-12.05, 5.87, 14.3], [-8.93, 5.87, 14.3], [-0.83, 3.23, 14.82], [-10.9, 7.71, 14.94], [1.56, 4.41, 15.58], [-1.56, 5.51, 16.21], [1.25, 1.76, 16.34], [-10.18, 6.75, 16.85], [-11.21, 9.69, 16.85], [0.21, 4.7, 17.36], [-0.52, 2.57, 17.48], [-11.94, 7.34, 18.12], [2.6, 4.77, 18.76], [0.21, 0.29, 18.88], [-9.97, 8.81, 19.39], [1.45, 2.94, 19.39], [-11.21, 6.17, 19.9], [-0.52, 4.77, 20.03], [-0.52, 1.47, 20.66], [-11.94, 8.44, 21.3], [3.32, 4.7, 21.42], [0.21, 3.82, 21.94], [-13.29, 6.75, 21.94], [-10.18, 7.64, 22.45], [1.56, 5.51, 22.57], [-1.56, 4.41, 23.21], [0.52, 1.84, 23.84], [-12.26, 9.09, 23.99], [-12.03, 5.86, 24.54], [-8.93, 5.91, 24.45], [-0.82, 3.26, 24.96], [-10.89, 7.7, 25.19], [1.49, 4.3, 25.79], [-1.38, 5.43, 26.12], [-13.3, 7.64, 26.57], [-10.23, 6.77, 27.16], [-11.12, 9.84, 26.9], [0.12, 4.63, 27.62], [-0.65, 2.54, 27.77], [-12.12, 7.16, 28.45], [2.79, 5.05, 28.67], [0.23, 1.11, 29.26], [-10.93, 8.95, 29.56], [-2.84, 3.03, 6.82], [-5.58, 5.03, 7.18], [-7.05, 3.44, 7.3], [0.34, 7.15, 7.96], [-3.68, 4.55, 8.35], [-1.87, 6.02, 8.6], [-1.6, 3.06, 9.28], [-4.82, 2.84, 9.18], [1.26, 6.18, 9.74], [-6.83, 4.89, 10.07], [-2.64, 7.24, 10.38], [-3.64, 2.56, 11.12], [-2.89, 4.7, 11.29], [-5.99, 3.84, 11.8], [-0.85, 6.74, 11.73], [-1.87, 1.76, 12.27], [-4.67, 5.51, 12.4], [-7.79, 4.41, 13.03], [-1.56, 7.71, 13.67], [-3.94, 3.23, 13.79], [0.41, 5.87, 14.3], [3.53, 5.87, 14.3], [-7.06, 3.23, 14.82], [-2.6, 1.84, 14.94], [-4.67, 4.41, 15.58], [-7.79, 5.51, 16.21], [-0.83, 7.64, 16.34], [-1.87, 0.88, 16.85], [-2.91, 3.82, 16.85], [-6.02, 4.7, 17.36], [-2.6, 8.44, 17.48], [0.52, 7.34, 18.12], [-3.63, 4.77, 18.76], [-1.87, 6.17, 18.88], [-1.66, 2.94, 19.39], [-4.78, 2.94, 19.39], [1.25, 6.17, 19.9], [-6.75, 4.77, 20.03], [-2.6, 7.34, 20.66], [-3.63, 2.57, 21.3], [-2.91, 4.7, 21.42], [-6.02, 3.82, 21.94], [-0.83, 6.75, 21.94], [-1.87, 1.76, 22.45], [-4.67, 5.51, 22.57], [-7.79, 4.41, 23.21], [-1.56, 7.71, 23.84], [-3.95, 3.22, 24.0], [0.41, 5.85, 24.52], [3.55, 5.91, 24.45], [-7.08, 3.24, 24.98], [-2.6, 1.84, 25.12], [-4.74, 4.31, 25.88], [-7.71, 5.49, 26.24], [-0.86, 7.66, 26.52], [-1.93, 0.9, 27.08], [-2.79, 3.91, 26.95], [-6.13, 4.7, 27.65], [-2.77, 8.47, 27.82], [0.41, 7.38, 28.32], [-2.8, 5.14, 28.79], [-1.63, 7.25, 29.37], [-2.46, 3.12, 29.68], [-1.13, 5.45, 44.51], [-3.58, 5.76, 42.98], [-2.44, 3.59, 40.6], [-4.89, 3.9, 39.07], [-3.52, 5.84, 36.75], [-2.38, 3.62, 35.21], [-1.63, 5.93, 32.55], [-3.91, 5.8, 30.54], [-4.69, 7.97, 44.51], [-7.14, 8.28, 42.98], [-6.0, 6.11, 40.6], [-8.45, 6.42, 39.07], [-7.08, 8.36, 36.75], [-6.0, 6.16, 35.18], [-4.47, 8.3, 32.83], [-7.09, 8.61, 31.71], [-4.98, 3.77, 44.51], [-7.43, 4.08, 42.98], [-2.14, 7.78, 40.6], [-4.59, 8.1, 39.07], [-7.37, 4.16, 36.75], [-2.11, 7.83, 35.23], [-4.51, 2.68, 31.99], [-6.94, 4.33, 31.29], [-8.25, 10.48, 44.51], [-10.7, 10.79, 42.98], [-9.56, 8.62, 40.6], [-12.01, 8.94, 39.07], [-10.64, 10.88, 36.75], [-9.51, 8.7, 35.14], [-12.02, 5.11, 33.15], [-10.32, 11.05, 31.77], [-8.54, 6.29, 44.51], [-10.99, 6.6, 42.98], [-9.86, 4.43, 40.6], [-8.15, 10.62, 39.07], [-10.93, 6.68, 36.75], [-9.78, 4.42, 35.2], [-8.43, 6.34, 32.72], [-10.96, 6.06, 30.11], [-1.42, 1.25, 44.51], [0.28, 7.44, 42.98], [1.42, 5.27, 40.6], [-1.03, 5.58, 39.07], [-3.81, 1.65, 36.75], [1.46, 5.31, 35.2], [-1.51, 1.55, 32.85], [1.38, 6.08, 29.92], [-12.1, 8.81, 44.51], [-0.02, 3.24, 42.98], [-13.42, 6.94, 40.6], [-1.33, 1.39, 39.07], [0.04, 3.32, 36.75], [-13.39, 6.99, 35.23], [-11.86, 8.77, 32.59], [0.01, 3.6, 31.51]], "largest_force_eV_per_A": 0.072}, "notes_on_the_results": {"warnings": ["Alone, the slab of Sc₄C₃ has states deep in its gap, as a face that isn't fully reconstructed does. Its bare levels, the dipole and the work may therefore be far from a real surface's, and so may the line-up where the crystals hardly bond.", "The Fermi level has reached r²SCAN's own valence band, whose carriers hold it back, so the barriers are less sure. The edges are read just behind the relaxed atoms.", "A negative barrier's size isn't reliable, since the edges were corrected after the charge had settled, and the k-mesh misses the band's extremum. It means that there is little or no barrier, and that the other is about the gap.", "Sb has few states at its Fermi level, which its faces, strain or doping can therefore move, and it's calculated without spin–orbit coupling.", "The joined cell has rearranged, moving an atom of Sb in Sb by 2.3 Å, and another search could end elsewhere.", "Alone, the slab of Sc₄C₃ has rearranged, moving an atom of C by 2.7 Å. Its bare levels are that slab's, and the work is measured against it.", "The method joins the film to the table's slab again only where under 0.5 J/m² of work is left, so this joined cell is the search's own, and may not be the lowest. A lower one would have a higher work, and could have another line-up and dipole.", "The comparison with measurements had each search's own bare slabs and joined cell, so it doesn't test a work that is found this way."]}, "run_times": ["structure search with the learned potential PET-MAD and D3 (245 atoms): 644 s on 16 vCPUs (AMD EPYC).", "r²SCAN+rVV10 potentials and edges of a bulk crystal in our DFT code (14 atoms): 11 s on 16 vCPUs (Intel Xeon).", "HSE06 band edges of a bulk crystal in our DFT code (14 atoms): 14 s on 16 vCPUs (AMD EPYC).", "r²SCAN+rVV10 relaxation of a slab in our DFT code, 3 runs (56 to 245 atoms): 24 to 1,054 s each on 16 vCPUs (AMD EPYC, Intel Xeon).", "r²SCAN+rVV10 single point of a slab in our DFT code (245 atoms): 471 s on 60 vCPUs (Intel Xeon).", "r²SCAN+rVV10 single point of a slab in our DFT code, 2 runs (56 to 189 atoms): 21 to 297 s each on 16 vCPUs (AMD EPYC, Intel Xeon).", "r²SCAN+rVV10 relaxation of a slab in our DFT code, 4 runs (189 to 245 atoms): 3,427 to 6,434 s each on 16 vCPUs (Intel Xeon).", "r²SCAN+rVV10 single point of a slab in our DFT code (245 atoms): 1,687 s on 60 vCPUs (Intel Xeon).", "r²SCAN+rVV10 single point of a slab in our DFT code (189 atoms): 3,238 s on 16 vCPUs (Intel Xeon).", "r²SCAN+rVV10 single point of the table's slab in our DFT code (189 atoms): 2,592 s on 16 vCPUs (Intel Xeon).", "HSE06 band edges of Sc₄C₃, at listed points and over the zone, in our DFT code (14 atoms): 19 s on 16 vCPUs (Intel Xeon)."]}